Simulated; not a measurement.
{"property": "cleavage", "host": "LiNbO3", "host_structure": "LiNbO3-type", "plane": "(0 1 -1 2)", "series": ["The cleavage of LiNbO3-type LiNbO3", "The cleavage of LiNbO3-type crystals on (0 1 -1 2)"], "definition": "The work of separation is the energy to part the crystal at a cut, per unit area, and so is the sum of the two new faces' energies. The rigid one moves the two sides apart with no atom relaxed, and the traction is its slope with the opening. The cut is the one with the lowest relaxed work that was found in the plane's own cell, and the lowest work also counts any wider cell that was searched. Griffith's toughness is the stress intensity at which a sharp mode-I crack on this plane releases the lowest work, by anisotropic elasticity in plane strain. It is given as a range over the directions of the crack's front. It leaves out lattice trapping and plastic flow, so a ductile metal's real toughness is far higher. The z axis is the plane's normal, so a slab's upper face is (0 1 -1 2).", "method": "r²SCAN in VASP 6.6.1 (a patched build), on 50 atoms that are 18.7 Å thick, in a cell of 5.14 × 5.50 Å, with about 12.5 Å of vacuum once they're apart. The learned potential PET-MAD ranked 21 cuts of the plane's own cell, and searched the lowest for other forms, in 154 relaxations from shakes and bursts of heat. It searched 3 doubled cells likewise, for reconstructions and stepped cuts, in 1221 more. r²SCAN then relaxed the starts that are listed, and every value and structure here is DFT's. No atom was added or removed, and a reconstruction of a longer period would be missed. Forms in which N or O pairs as in a molecule were left out, where there was any other. Proposed forms in which a layer peels off were left out, since in a metastable crystal they begin another phase. So were clean faces on which the search's heat or hard shakes had put an atom on another element's site, or sunk one metal below another, which takes diffusion. The slab's middle, with 14 of its atoms, was held as in the crystal. The rest was relaxed on 8 k-points, and the energy is on 18 k-points, with Gaussian smearing of 0.07 eV and, where its faces differ, a dipole correction. A relaxation had that only if the slab has a gap and its two vacuum levels differ by over 1 eV. The closed cell has the same points in the plane, and its cut was opened by lengthening its third vector. All values are from plane waves to 600 eV and the PAW datasets Li_sv_GW, Nb_sv_GW and O_GW_new. Stresses were corrected for the basis's Pulay stress. Moments, parallel on each face, were tried on the atoms that lose bonds, in the rigid cut and in any low slab with a gap under 0.6 eV. A magnetic state is given if it's over 4 meV lower, so where moments are just setting in, a traction can be too high by a few per cent of the peak. PBEsol and r²SCAN+rVV10 repeated the key energies, and the traction at r²SCAN's peak, as single points on its structures, strained to their own lattices, but for r²SCAN+rVV10, which is on r²SCAN's. HSE06 repeated the relaxed work on the unstrained structures and 8 k-points, with r²SCAN's change to the finer mesh added. The other functionals had the starting moments of r²SCAN's magnetic states, and tried no others. Bader's charges are from critic2. Neighbours are listed out to 2.29 Å, or to 1.22 times the nearest one's distance if that is more, and gaps are those on the k-mesh. There is no spin–orbit coupling, zero-point motion or temperature.", "known_errors": "On the cases calculated so far, the main method missed its check against published measurements, most of them taken from abstracts or at second hand: Griffith's toughness was off by 31% (0.18 MPa√m) at the median of 37 measured planes of brittle crystals, and too low in 25, and the order was right in 92% of the pairs whose measurements differ by over 30%. The plane of lowest toughness was one that is seen to cleave most readily in 36 of 47 crystals. In a sample of planes, a finer k-mesh or a thicker slab moved the work by under 1%, but by 3% where a face reconstructs deeply. Single points in a second code, our DFT code, on the same structures gave most works within 2%, and all within about 4%. With dispersion a slab still attracts its images: twice the vacuum raised such functionals' works by up to 0.013 J/m², which is 3% of a layered crystal's. A harder search of the wider cells was then added wherever a wider form competes, except in metallic elements, but such a plane may have a still lower one. The traction is that of the cut of the lowest rigid work, and on the learned potential another cut's peak is over 10% lower in 4% of planes.", "doubts": ["The cut's two faces differ, and charge or a field can pass between them through so thin a slab. The work may then depend on its thickness.", "Some of these results are doubtful; see the notes after them."], "rigid_work_of_separation_J_per_m2": {"r2SCAN": 2.69, "PBEsol": 2.52, "r2SCAN+rVV10": 3.05}, "relaxed_work_of_separation_J_per_m2": {"r2SCAN": 1.8, "PBEsol": 1.652, "r2SCAN+rVV10": 2.19, "HSE06": 1.569}, "agreement_on_the_lowest_work": "The methods span 0.621 J/m², or 34% of their mean size.", "peak_traction_GPa": {"r2SCAN": 19.2, "PBEsol": 18.7, "r2SCAN+rVV10": 20.5}, "agreement_on_the_traction": "The methods span 1.8 GPa, or 9% of their mean size.", "opening_at_the_peak_r2SCAN_ang": 0.49, "Griffith_toughness_r2SCAN_MPa_sqrt_m": [0.56, 0.57], "stiffness_along_the_normal_r2SCAN_GPa": 191, "cut": {"bonds_broken_in_the_cell": "2 Li–O of 2.05 Å, 2 Nb–O of 2.13 Å, 4 Li–O of 2.24 Å", "outermost_atoms": "2 Li on the upper face and 2 O on the lower", "gap_between_its_atomic_planes_ang": 0.98, "bonds_broken_per_nm2": 28.3, "rigid_work_per_broken_bond_r2SCAN_eV": 0.59}, "perfect_crystal_r2SCAN": {"space_group": "R3c (161)", "conventional_cell_to_which_the_indices_refer": {"a_ang": 5.136, "c_ang": 13.883, "gamma": 120.0}, "gap_eV": 4.0, "atoms": [{"element": "O", "neighbours_ang": "1 Nb at 1.879, 1 Li at 2.049, 1 Nb at 2.135, 1 Li at 2.238", "bader_charge_e": -1.25}, {"element": "Nb", "neighbours_ang": "3 O at 1.879, 3 O at 2.135", "bader_charge_e": 2.85}, {"element": "Li", "neighbours_ang": "3 O at 2.049, 3 O at 2.238", "bader_charge_e": 0.9}]}, "rigid_opening_r2SCAN": {"columns": ["opening_ang", "energy_J_per_m2", "traction_GPa", "gap_eV"], "rows": ["0 | 0.0 | -0.1 | 4.04", "0.15 | 0.1 | 11.9 | 3.82", "0.3 | 0.328 | 17.4 | 3.52", "0.45 | 0.606 | 19.2 | 3.21", "0.49 | 0.683 | 19.2 | 3.13", "0.6 | 0.895 | 18.8 | 2.93", "0.8 | 1.252 | 16.9 | 2.6", "1.05 | 1.629 | 13.3 | 2.25", "1.4 | 2.015 | 8.92 | 1.86", "1.9 | 2.346 | 4.71 | 1.48", "2.6 | 2.556 | 1.78 | 1.15", "3.6 | 2.648 | 0.48 | 0.91", "apart | 2.694 | – | 0.18"]}, "starts_on_the_coarser_mesh_r2SCAN": [{"start": "the rigid cut", "work_J_per_m2": 1.8, "ended": "as the one given"}, {"start": "a shake of the best", "work_J_per_m2": 1.8}], "relaxed_slab_r2SCAN": {"slab_gap_eV": 2.87, "ionisation_energy_of_the_highest_filled_level_which_may_be_a_surface_state_eV": {"upper_face": 5.68, "lower_face": 6.53}, "outermost_atoms_of_the_upper_face": [{"element": "Li", "depth_ang": 0.0, "moved_outwards_ang": -0.18, "moved_sideways_ang": 0.36, "neighbours_ang": "1 O at 1.868, 1 O at 1.920, 1 O at 1.970", "bader_charge_e": 0.91}, {"element": "O", "depth_ang": 0.14, "moved_outwards_ang": 0.04, "moved_sideways_ang": 0.05, "neighbours_ang": "1 Nb at 1.824, 1 Li at 1.868, 1 Li at 1.920", "bader_charge_e": -1.25}, {"element": "O", "depth_ang": 1.56, "moved_outwards_ang": 0.07, "moved_sideways_ang": 0.05, "neighbours_ang": "1 Nb at 1.897, 1 Li at 1.970, 1 Nb at 2.124, 1 Li at 2.226", "bader_charge_e": -1.3}, {"element": "Nb", "depth_ang": 1.85, "moved_outwards_ang": 0.08, "moved_sideways_ang": 0.04, "neighbours_ang": "1 O at 1.824, 2 O at 1.893, 1 O at 2.124, 1 O at 2.153, 1 O at 2.200", "bader_charge_e": 2.81}], "outermost_atoms_of_the_lower_face": [{"element": "O", "depth_ang": 0.0, "moved_outwards_ang": 0.15, "moved_sideways_ang": 0.23, "neighbours_ang": "1 Nb at 1.874, 1 Nb at 2.035", "bader_charge_e": -1.15}, {"element": "Nb", "depth_ang": 0.75, "moved_outwards_ang": 0.05, "moved_sideways_ang": 0.14, "neighbours_ang": "1 O at 1.832, 1 O at 1.874, 1 O at 1.913, 1 O at 2.035, 1 O at 2.084", "bader_charge_e": 2.79}, {"element": "O", "depth_ang": 0.88, "moved_outwards_ang": 0.22, "moved_sideways_ang": 0.23, "neighbours_ang": "1 Nb at 1.913, 1 Nb at 2.084, 1 Li at 2.217", "bader_charge_e": -1.24}, {"element": "O", "depth_ang": 2.48, "moved_outwards_ang": 0.08, "moved_sideways_ang": 0.06, "neighbours_ang": "1 Nb at 1.832, 1 Li at 2.075, 1 Nb at 2.202", "bader_charge_e": -1.22}], "structure": {"cell_ang": [[5.136, 0.0, 0.0], [0.0, 5.496, 0.0], [0.0, 0.0, 30.2]], "atoms_ang": ["O -1.406 4.385 6.096", "O -1.163 7.133 6.096", "Nb 2.684 -2.474 6.843", "Nb -0.116 5.770 6.843", "O 1.097 4.081 6.979", "O 1.471 6.829 6.979", "O 3.272 2.987 8.577", "O -0.704 5.735 8.577", "Li 2.473 0.843 8.896", "Li 0.096 9.088 8.896", "O 1.028 2.089 9.906", "O 1.540 4.837 9.906", "Nb 5.143 -4.839 10.619", "Nb 2.561 3.405 10.619", "O 3.502 1.540 10.897", "O 4.202 4.288 10.897", "O 5.806 0.605 12.345", "O 1.899 3.353 12.345", "Li 5.136 -1.503 12.756", "Li 2.568 6.742 12.756", "O 3.565 -0.249 13.740", "O 4.139 2.499 13.740", "Nb 7.704 -7.201 14.388", "Nb 5.136 1.043 14.388", "O 6.054 -0.860 14.693", "O 6.787 1.888 14.693", "O 8.358 -1.792 16.147", "O 4.483 0.956 16.147", "Li 7.704 -3.903 16.501", "Li 5.136 4.342 16.501", "O 6.133 -2.649 17.486", "O 6.707 0.099 17.486", "Nb 10.290 -9.601 18.189", "Nb 7.687 -1.357 18.189", "O 8.633 -3.239 18.451", "O 9.344 -0.491 18.451", "O 10.949 -4.171 19.917", "O 7.028 -1.422 19.917", "Li 10.252 -6.269 20.319", "Li 7.725 1.975 20.319", "O 8.706 -5.018 21.279", "O 9.271 -2.270 21.279", "Nb 12.836 -11.960 21.962", "Nb 10.277 -3.715 21.962", "O 11.157 -5.627 22.249", "O 11.956 -2.879 22.249", "O 13.450 -6.616 23.672", "O 9.663 -3.867 23.672", "Li 13.146 -8.506 23.813", "Li 9.968 -0.262 23.813"]}}, "notes_on_the_results": {"doubts": ["The clean slab's relaxation reaches its held middle, whose bonds changed by up to 2.7% and whose forces reach 1.5 eV/Å. So a thicker slab may give a lower work."]}, "run_times": ["r²SCAN relaxation of the crystal, in VASP (10 atoms): 653 s on 32 vCPUs (AMD EPYC).", "a search of cuts and their faces on the learned potential PET-MAD (50 atoms): 781 s on 16 vCPUs (AMD EPYC).", "r²SCAN relaxation of a slab, in VASP (50 atoms): 3,532 s on 32 vCPUs (AMD EPYC).", "r²SCAN relaxation of a slab, from a shake, in VASP (50 atoms): 4,050 s on 32 vCPUs (AMD EPYC).", "r²SCAN single point of the closed cell, in VASP, 2 runs (50 atoms): 300 to 512 s each on 32 vCPUs (AMD EPYC).", "r²SCAN single point of a slab, in VASP, 3 runs (50 atoms): 622 to 3,577 s each on 32 vCPUs (AMD EPYC).", "r²SCAN single point of a partly opened cut, in VASP, 11 runs (50 atoms): 398 to 973 s each on 32 vCPUs (AMD EPYC).", "PBEsol relaxation of the crystal, in VASP (10 atoms): 86 s on 32 vCPUs (AMD EPYC).", "PBEsol single point of the closed cell, in VASP (50 atoms): 324 s on 32 vCPUs (AMD EPYC).", "PBEsol single point of a slab, in VASP, 2 runs (50 atoms): 541 to 583 s each on 32 vCPUs (AMD EPYC).", "PBEsol single point of a partly opened cut, in VASP (50 atoms): 362 s on 32 vCPUs (AMD EPYC).", "r²SCAN+rVV10 single point of the closed cell, in VASP (50 atoms): 367 s on 32 vCPUs (AMD EPYC).", "r²SCAN+rVV10 single point of a slab, in VASP, 2 runs (50 atoms): 932 to 1,314 s each on 32 vCPUs (AMD EPYC, Intel Xeon).", "r²SCAN+rVV10 single point of a partly opened cut, in VASP (50 atoms): 1,153 s on 32 vCPUs (AMD EPYC).", "HSE06 single point of the closed cell, in VASP (50 atoms): 5,593 s on 32 vCPUs (AMD EPYC).", "HSE06 single point of a slab, in VASP (50 atoms): 10,794 s on 32 vCPUs (AMD EPYC).", "a search of faces in a wider cell on the learned potential PET-MAD, 3 runs (100 atoms): 4,176 to 5,272 s each on 16 vCPUs (AMD EPYC, Intel Xeon).", "r²SCAN phonons and stiffness of the unstrained crystal, in VASP (20 atoms): 1,820 s on 32 vCPUs (AMD EPYC)."]}